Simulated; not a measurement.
{"title": "Be dissolved in ordered TiAlN₂", "series": ["Be in conducting nitrides, between the sites", "Be in conducting nitrides, on a metal's site", "Be in conducting nitrides, on a non-metal's site", "Guests in ordered TiAlN₂, between the sites", "Guests in ordered TiAlN₂, on the Al site", "Guests in ordered TiAlN₂, on the N site", "Guests in ordered TiAlN₂, on the Ti site"], "method": "Plane-wave PAW DFT in our DFT code, in a neutral periodic cell of the ideal crystal, of fixed size, at 0 K, with no zero-point energy or spin–orbit coupling. The learned potential PET-OMat-S 1.0 proposed starting structures, and gives none of the values. r²SCAN relaxed them with quicker settings: a 2×2×2 k-mesh, a smearing of 0.2 eV, coarser grids, larger cores for a host's late metals, and plane waves that fade out around 390 eV. r²SCAN's energies are single points at those structures, on a 6×6×6 mesh (interpolated from a coarser one) with that cutoff at 510 eV and a search for lower electronic and magnetic states, and are extrapolated from a smearing of 0.1 eV to none. PBEsol, RPBE and optB86b-vdW gave single points on the coarse mesh, with spin only where r²SCAN has moments and with those structures stretched to each one's own lattice, and take r²SCAN's correction for the mesh.", "definitions": "A solution energy is that of putting one guest atom in the crystal, and is positive where that costs energy. The guest comes from hexagonal close-packed Be. A removed host atom joins its own pure element (hexagonal close-packed Ti; face-centred cubic Al; N₂ gas), so energies for different sites aren't for one equilibrium. A relaxation volume is by how much the defect would swell the crystal at a fixed shape (which the bulk modulus also assumes), from the cell's pressure. The strain energy is roughly what that swelling would take off the solution energy, and hasn't been taken off.", "known_errors": "These solution energies haven't been checked against measurements. In tests, a final mesh 1.6 times as dense moved 9 solution energies by 0.03 eV on average (0.9% of their size, and 0.06 eV at most). Cells of twice the size moved 15 solution energies by 0.05 eV on average (1.4% of their size, and 0.19 eV at most). VASP in our DFT code's place moved 9 solution energies by 0.01 eV on average (0.3% of their size, and 0.03 eV at most).", "host": {"name": "ordered TiAlN₂", "structure": "rock salt with its two metals in the γ-LiFeO₂ order, as a model of the random alloy", "space_group": "I4_1/amd (141)", "r²SCAN lattice constants, Å": [4.155, 4.155, 8.316], "r²SCAN bulk modulus, GPa": 278, "supercell": "128 sites, at least 11.75 Å from their images", "formation energy, eV per atom": {"r²SCAN": -1.56, "PBEsol": -1.51, "RPBE": -1.14, "optB86b-vdW": -1.54}, "r²SCAN mean Bader charges, e": {"Ti": 1.85, "Al": 2.54, "N": -2.19}}, "sites": {"on the Ti site": {"solution energy, eV": {"against pure Ti": {"r²SCAN": 2.03, "PBEsol": 2.2, "RPBE": 1.86, "optB86b-vdW": 2.07}}, "agreement": "r²SCAN, PBEsol, RPBE and optB86b-vdW put it from 1.86 to 2.20 eV, a spread of 17% of r²SCAN's value.", "in r²SCAN": {"guest's nearest atoms' distances, Å": {"N": [1.81, 1.82, 1.82, 2.31, 2.33]}, "guest's Bader charge, e": 1.75, "guest's Bader volume, Å³": 1.7, "guest's moment, μB": 0.0, "relaxation volume, Å³": -3.5, "those distances in the perfect crystal, Å": {"N": [2.08, 2.08, 2.08, 2.08, 2.18, 2.18]}, "guest's distance from the site, Å": 0.43, "largest move of a host atom, Å": 0.13, "strain energy of the fixed cell, eV": 0.01, "atoms around the guest (x y z from it, Å)": "N -1.78 0.20 -0.22; N 0.20 -1.77 -0.37; N 0.20 0.20 1.80; N 2.29 0.21 -0.24; N 0.21 2.29 -0.38; N 0.21 0.21 -2.55; Al -1.86 0.21 1.76; Al -1.84 -1.84 -0.31; Ti 0.21 -1.92 1.81; Al 2.25 0.21 1.73; Al 2.23 -1.79 -0.31; Al -1.79 2.23 -0.31; Ti 0.21 2.32 1.77; Al 0.21 -1.79 -2.36; Ti -1.86 0.21 -2.44; Al 2.20 2.20 -0.32; N -1.87 -1.88 1.68; Al 0.21 2.22 -2.34; Ti 2.27 0.21 -2.42; N 2.28 -1.87 1.67; N -1.86 2.29 1.67; N -1.87 -1.86 -2.30"}}, "on the Al site": {"solution energy, eV": {"against pure Al": {"r²SCAN": 0.88, "PBEsol": 0.93, "RPBE": 0.73, "optB86b-vdW": 0.89}}, "agreement": "r²SCAN, PBEsol, RPBE and optB86b-vdW put it from 0.73 to 0.93 eV, a spread of 23% of r²SCAN's value.", "in r²SCAN": {"guest's nearest atoms' distances, Å": {"N": [1.81, 1.81, 1.93, 2.03]}, "guest's Bader charge, e": 1.75, "guest's Bader volume, Å³": 1.7, "guest's moment, μB": 0.0, "relaxation volume, Å³": -1.8, "those distances in the perfect crystal, Å": {"N": [1.98, 1.98, 2.08, 2.08, 2.08, 2.08]}, "guest's distance from the site, Å": 0.4, "largest move of a host atom, Å": 0.11, "strain energy of the fixed cell, eV": 0.0, "atoms around the guest (x y z from it, Å)": "N -1.79 0.26 -0.05; N 0.26 -1.79 0.14; N 0.27 0.27 -1.89; N 0.27 0.28 2.00; N 2.46 0.28 -0.05; N 0.28 2.47 0.14; Ti -1.82 -1.82 0.05; Al -1.79 0.28 -2.02; Ti 0.28 -1.78 -2.03; Ti -1.77 0.28 2.10; Al 0.28 -1.77 2.11; Ti 2.36 -1.75 0.05; Ti -1.75 2.36 0.05; Ti 0.28 2.33 -1.98; Al 2.33 0.28 -2.00; Ti 2.32 0.28 2.06; Al 0.28 2.33 2.09; Ti 2.32 2.32 0.05; N -1.80 -1.80 -2.13; N -1.80 -1.80 2.22"}}, "on the N site": {"solution energy, eV": {"against pure N": {"r²SCAN": 7.13, "PBEsol": 6.89, "RPBE": 5.96, "optB86b-vdW": 6.86}}, "agreement": "r²SCAN, PBEsol, RPBE and optB86b-vdW put it from 5.96 to 7.13 eV, a spread of 16% of r²SCAN's value.", "in r²SCAN": {"guest's nearest atoms' distances, Å": {"Ti": [2.06, 2.08, 2.08], "Al": [2.15, 2.15, 2.15]}, "guest's moment, μB": 0.0, "relaxation volume, Å³": 7.1, "those distances in the perfect crystal, Å": {"Al": [1.98, 2.08, 2.08], "Ti": [2.08, 2.08, 2.18]}, "guest's distance from the site, Å": 0.12, "largest move of a host atom, Å": 0.08, "strain energy of the fixed cell, eV": 0.04, "atoms around the guest (x y z from it, Å)": "Ti 0.00 0.00 -2.06; Ti 2.08 0.00 0.08; Ti -2.08 0.00 0.07; Al 0.00 -2.15 0.01; Al 0.00 2.15 0.01; Al 0.00 0.00 2.15; N 0.00 -2.12 -2.03; N 0.00 2.12 -2.03; N 0.00 -2.14 2.04; N 0.00 2.14 2.04; N -2.12 2.11 -0.07; N -2.12 -2.11 -0.07; N 2.12 2.11 -0.07; N 2.12 -2.11 -0.07; N -2.10 0.00 -2.16; N 2.10 0.00 -2.16; N -2.12 0.00 2.22; N 2.12 0.00 2.22"}}, "added, as an interstitial": {"solution energy, eV": {"r²SCAN": 4.59, "PBEsol": 4.13, "RPBE": 4.09, "optB86b-vdW": 4.15}, "agreement": "r²SCAN, PBEsol, RPBE and optB86b-vdW put it from 4.09 to 4.59 eV, a spread of 11% of r²SCAN's value.", "in r²SCAN": {"form": "The guest lies off the sites, 1.74 Å from the nearest.", "guest's nearest atoms' distances, Å": {"N": [1.67, 1.67, 1.74, 1.74], "Al": [2.09, 2.09], "Ti": [2.1, 2.1]}, "guest's Bader charge, e": 1.65, "guest's Bader volume, Å³": 1.3, "guest's moment, μB": 0.0, "relaxation volume, Å³": 9.2, "atoms around the guest (x y z from it, Å)": "N 1.03 -0.98 -0.89; N -1.03 -0.98 0.89; N 0.97 0.98 1.06; N -0.97 0.98 -1.06; Al 1.25 -1.21 1.17; Al -1.25 -1.21 -1.17; Ti -1.21 1.19 1.23; Ti 1.21 1.19 -1.23; N 1.05 -1.04 3.04; N -1.05 -1.04 -3.04; Al 1.04 1.03 3.11; Al -1.04 1.03 -3.11; Ti -1.04 -1.04 3.11; Ti 1.04 -1.04 -3.12; Al 1.04 3.12 1.03; Al -1.04 3.12 -1.03; N -1.05 3.15 0.94; N 1.05 3.16 -0.95; N 3.16 -1.05 0.94; N -3.16 -1.05 -0.94; Ti -1.04 -3.13 1.04; Ti 1.04 -3.13 -1.04", "strain energy of the fixed cell, eV": 0.06}}}, "run_times": ["r²SCAN relaxation of the perfect supercell, in our DFT code (128 atoms): 61 s on 16 vCPUs (AMD EPYC).", "r²SCAN single points at the full cutoff, on the fine mesh with a search for lower electronic states, and on the coarse mesh, in our DFT code (128 atoms): 960 s on 16 vCPUs (AMD EPYC).", "single points in PBEsol, RPBE, optB86b-vdW, in our DFT code (128 atoms): 77 s on 8 vCPUs (AMD EPYC).", "relaxations of a reference crystal or molecule in each functional, in our DFT code, 10 runs (1 to 8 atoms): 6 to 107 s each on 8 vCPUs (AMD EPYC, Intel Xeon).", "a search for single sites' forms with the learned potential PET-OMat-S 1.0, which only proposes structures, 3 runs (128 atoms): 63 to 141 s each on 4 vCPUs (AMD EPYC).", "r²SCAN relaxations of one site, in our DFT code, 3 runs (128 atoms): 58 to 137 s each on 8 vCPUs (AMD EPYC 9755).", "r²SCAN single points at the full cutoff, on the fine mesh with a search for lower electronic states, and on the coarse mesh, in our DFT code, 6 runs (128 to 129 atoms): 50 to 69 s each on one H100.", "single points in PBEsol, RPBE, optB86b-vdW, in our DFT code, 4 runs (128 to 129 atoms): 9 to 23 s each on one H100.", "a search for forms and paths with the learned potential PET-OMat-S 1.0, which only proposes structures (129 atoms): 603 s on 8 vCPUs (Intel Xeon).", "a stretch of the search for the lowest path, which is many r²SCAN relaxations and elastic bands, in our DFT code (129 atoms): 72 s on one H100."]}